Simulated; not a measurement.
{"title": "Ordered monolayers of R–NH₂ (R = dodecyl) on bare tetragonal SrTiO₃(001), SrO-ended", "method": "Plane-wave PAW DFT in VASP 6.6.1, at 0 K with no vibrations. rev-vdW-DF2 relaxed the structures, and r²SCAN+rVV10, optB88-vdW and BEEF-vdW are single points on those. The three vdW-DFs use VASP's recommended PAW datasets at 500 eV, and r²SCAN+rVV10 harder ones at 600 eV. The single points have real-space projectors, a dipole correction and on a metal a finer mesh of k-points than the relaxations. Smearing is Gaussian, of 0.15 eV on a metal and otherwise 0.03, and energies are extrapolated to none. At each density, rigid molecules with extended chains were packed from random starts, the learned potential PET-MAD-S with D3 relaxed and varied the best of those, and DFT relaxed the lowest few. The free molecule is the lowest of up to four conformers, with its chain extended. A second search on the potential began from the lowest arrangements of the heads and their protons that it had found with ethyl tails. Where a layer seemed to lie too high it had a further start, which was built from a like layer with another tail or on a like face, or came from a longer search on the potential.", "known_errors": "This kind of calculation missed our marks against measured monolayers, each of which was compared at its measured density, or else at the one with the lowest energy per molecule. For 33 layers the change of work function was off by 0.5 to 0.6 eV (69 to 87%, by the functional), mostly too negative, which is about as poor as guessing one value. Only 8 of those were measured from a clean face, and there rev-vdW-DF2 was off by 0.4 eV (56%). The tilts of 22 were off by 23° (109%), mostly too large. The thicknesses of 13 were off by 18%, and the densities of 18 by 19%, both mostly too small. The energies are unchecked. A second, harder search of 55 random layers found a packing over 0.1 eV lower for 3 of them, by up to 0.3 eV (16%). It moved their changes of work function, which depend strongly on the packing, by about 0.14 eV (12%) on average, and by up to 1.6 eV. Finer k-points moved 16 layers' energies by at most 0.02 eV (0.3% on average). The layer is a perfect crystal with at most three molecules in its cell, on a flat face. So small a cell can space the heads unevenly, which overstates a layer's crowding. A real layer has disordered chains, domains and pinholes, and may rebuild the face, as thiolates do on Cu, Ag and Au by binding adatoms. The search started from the stated form of the head, with acidic protons free to move, so another form may be lower. No barrier to forming the layer, or to its falling apart, was calculated. The energies leave out the entropy that a gas loses on binding, and any solvent, so they don't by themselves say which density forms. ", "face": {"name": "bare tetragonal SrTiO₃(001), SrO-ended", "made": "The slab was cut from the bulk crystal, with 5 planes, of which the lowest 2 are held. Its back is bare and relaxed. It keeps the lattice constants of r²SCAN+rVV10, and was relaxed again in each layer's own cell.", "caveat": "This slab is the plain cut of the crystal's low-temperature form, and leaves out any reconstruction of the real face.", "known_error": "This slab is thin: with four more planes, one layer's change of work function grew by 0.29 eV (12%), and the energy moved by at most 0.05 eV (4%). "}, "molecule": {"formula": "C₁₂H₂₇N", "smiles": "NCCCCCCCCCCCC", "R": "dodecyl"}, "equation": "R–NH₂ → RNH₂*", "notation": "* marks what is on the face, and a negative energy is downhill from the clean face and the gas. A tilt is from the face's normal, and the thickness runs from the clean face's highest atom to each molecule's highest, both other than H, and is averaged over the cell's molecules. The change of work function is that of the vacuum level over the face, against that under the slab. It leaves out band bending.", "layers": [{"molecules_per_nm²": 4.95, "area_per_molecule_Å²": 20.2, "molecules_in_the_cell": 3, "k_points": "3×2", "energy_of_the_equation_per_molecule_eV": {"rev-vdW-DF2": -1.67, "r²SCAN+rVV10": -1.74, "optB88-vdW": -2.15, "BEEF-vdW": -1.25}, "energy_per_area_in_rev-vdW-DF2_eV_per_nm²": -8.3, "change_of_work_function_eV": {"rev-vdW-DF2": -0.56, "r²SCAN+rVV10": -0.49, "optB88-vdW": -0.56, "BEEF-vdW": -0.58}, "tilt_of_each_tail_degrees": [34, 32, 32], "thickness_Å": 15.1, "gauche_bonds_within_the_cell's_tails": 0, "each_molecule's_bonds_to_the_face_Å": ["N–Sr 2.74", "N–Sr 2.72", "N–Sr 2.74"], "packings_relaxed_with_the_potential": 236, "DFT's_other_packings_above_it_eV_per_molecule": [0.0, 0.05, 0.05, 0.2]}, {"molecules_per_nm²": 3.3, "area_per_molecule_Å²": 30.3, "molecules_in_the_cell": 1, "k_points": "3×3", "energy_of_the_equation_per_molecule_eV": {"rev-vdW-DF2": -1.65, "r²SCAN+rVV10": -1.75, "optB88-vdW": -2.1, "BEEF-vdW": -1.28}, "energy_per_area_in_rev-vdW-DF2_eV_per_nm²": -5.4, "change_of_work_function_eV": {"rev-vdW-DF2": 0.19, "r²SCAN+rVV10": 0.27, "optB88-vdW": 0.19, "BEEF-vdW": 0.18}, "tilt_of_each_tail_degrees": [55], "thickness_Å": 10.8, "gauche_bonds_within_the_cell's_tails": 0, "each_molecule's_bonds_to_the_face_Å": ["N–Sr 2.76, N–Sr 3.22"], "packings_relaxed_with_the_potential": 231, "DFT's_other_packings_above_it_eV_per_molecule": [0.0, 0.13]}], "between_the_densities": {"molecules_per_nm²_with_the_lowest_energy_per_molecule": {"rev-vdW-DF2": 4.95, "r²SCAN+rVV10": 3.3, "optB88-vdW": 4.95, "BEEF-vdW": 3.3}, "one_density_is_within_0.05_eV_of_the_lowest_in_every_method": true, "energy_of_each_added_molecule_eV": {"from 3.30 to 4.95 per nm²": {"rev-vdW-DF2": -1.7, "r²SCAN+rVV10": -1.7, "optB88-vdW": -2.3, "BEEF-vdW": -1.2}}, "note": "An added molecule's energy is a small difference between two layers, which magnifies their errors several times."}, "structure_of_one_layer": {"molecules_per_nm²": 4.95, "cell_Å": [[5.502, 0.0, 0.0], [0.0, 11.005, 0.0], [0.0, 0.0, 42.0]], "atoms_Å": ["Sr 2.75 0.00 1.19 held", "Sr 5.50 2.75 1.19 held", "O 5.50 0.00 1.00 held", "O 2.75 2.75 1.00 held", "Ti 2.75 2.75 2.92 held", "Ti 5.50 0.00 2.92 held", "O 1.31 1.44 2.95 held", "O 4.19 4.06 2.96 held", "O 4.06 1.31 2.96 held", "O 1.44 4.19 2.95 held", "Sr 5.51 2.75 4.95", "Sr 2.75 0.01 4.94", "O 2.74 2.76 4.93", "O -0.01 -0.02 4.94", "Ti 5.50 0.00 6.95", "Ti 2.76 2.76 6.96", "O 4.08 4.18 6.90", "O 1.43 1.32 6.89", "O 1.33 4.08 6.93", "O 4.18 1.42 6.89", "Sr 2.71 0.04 8.67", "Sr 5.51 2.74 8.72", "O 5.53 0.06 8.91", "O 2.76 2.71 8.88", "Sr 2.75 5.50 1.19 held", "Sr 5.50 8.26 1.19 held", "O 5.50 5.50 1.00 held", "O 2.75 8.25 1.00 held", "Ti 2.75 8.26 2.92 held", "Ti 5.50 5.50 2.92 held", "O 1.31 6.94 2.95 held", "O 4.19 9.57 2.96 held", "O 4.06 6.82 2.96 held", "O 1.44 9.69 2.95 held", "Sr 5.51 8.26 4.95", "Sr 2.76 5.50 4.95", "O 2.75 8.27 4.94", "O 0.00 5.50 4.94", "Ti 5.52 5.50 6.94", "Ti 2.76 8.25 6.94", "O 4.06 9.69 6.96", "O 1.45 6.81 6.90", "O 1.31 9.58 6.91", "O 4.20 6.95 6.91", "Sr 2.81 5.52 8.73", "Sr 5.57 8.20 8.71", "O 5.46 5.52 8.90", "O 2.67 8.23 8.89", "N 4.34 9.30 10.89", "C 4.09 9.45 12.31", "C 2.86 10.27 12.74", "C 2.74 10.28 14.26", "C 1.56 11.07 14.84", "C 1.53 11.01 16.37", "C 0.37 11.77 17.00", "C 0.36 11.69 18.52", "C -0.80 12.44 19.17", "C -0.80 12.35 20.70", "C -1.96 13.10 21.35", "C -1.97 13.01 22.88", "C -3.16 13.72 23.51", "H 3.54 8.89 10.35", "H 4.73 10.14 10.42", "H 4.99 9.89 12.78", "H 3.98 8.44 12.76", "H 2.95 11.30 12.35", "H 1.95 9.83 12.28", "H 3.68 10.68 14.70", "H 2.67 9.23 14.62", "H 0.61 10.67 14.44", "H 1.62 12.12 14.51", "H 2.48 11.40 16.77", "H 1.48 9.95 16.68", "H -0.59 11.38 16.61", "H 0.41 12.83 16.68", "H 1.32 12.08 18.92", "H 0.32 10.62 18.83", "H -0.76 13.51 18.86", "H -1.76 12.05 18.79", "H -0.83 11.29 21.00", "H 0.16 12.76 21.09", "H -1.94 14.16 21.04", "H -2.92 12.69 20.96", "H -1.96 11.95 23.18", "H -1.02 13.44 23.27", "H -4.11 13.27 23.18", "H -3.19 14.79 23.22", "H -3.13 13.67 24.61", "N 1.68 5.45 11.21", "C 1.59 6.46 12.26", "C 0.47 6.23 13.28", "C 0.49 7.21 14.46", "C -0.66 6.98 15.44", "C -0.70 7.96 16.60", "C -1.86 7.70 17.57", "C -1.92 8.68 18.74", "C -3.06 8.39 19.72", "C -3.10 9.35 20.90", "C -4.21 9.04 21.90", "C -4.25 10.00 23.09", "C -5.35 9.69 24.10", "H 1.75 4.51 11.61", "H 0.83 5.46 10.58", "H 1.46 7.45 11.78", "H 2.57 6.50 12.79", "H -0.50 6.29 12.76", "H 0.55 5.20 13.67", "H 0.45 8.25 14.08", "H 1.45 7.12 15.00", "H -0.60 5.94 15.83", "H -1.62 7.03 14.88", "H -0.78 8.99 16.21", "H 0.25 7.91 17.16", "H -1.78 6.67 17.96", "H -2.82 7.74 17.01", "H -2.02 9.71 18.35", "H -0.95 8.65 19.29", "H -4.02 8.42 19.18", "H -2.96 7.35 20.09", "H -2.13 9.33 21.42", "H -3.23 10.39 20.53", "H -5.19 9.06 21.39", "H -4.09 8.00 22.27", "H -3.26 9.98 23.60", "H -4.37 11.03 22.71", "H -5.20 8.69 24.55", "H -6.34 9.68 23.61", "H -5.38 10.43 24.91", "N 0.02 2.26 11.41", "C -1.08 2.96 12.09", "C -1.16 2.75 13.61", "C -2.27 3.57 14.26", "C -2.31 3.44 15.78", "C -3.42 4.27 16.43", "C -3.47 4.16 17.95", "C -4.59 4.97 18.58", "C -4.65 4.86 20.10", "C -5.80 5.67 20.72", "C -5.88 5.56 22.24", "C -7.05 6.35 22.83", "C -7.15 6.24 24.35", "H 0.90 2.37 11.92", "H -0.15 1.25 11.33", "H -2.02 2.65 11.59", "H -0.98 4.04 11.88", "H -1.29 1.67 13.83", "H -0.19 3.03 14.06", "H -3.25 3.25 13.85", "H -2.15 4.63 13.98", "H -1.33 3.76 16.20", "H -2.42 2.38 16.07", "H -4.40 3.95 16.01", "H -3.30 5.33 16.14", "H -2.49 4.49 18.37", "H -3.57 3.09 18.24", "H -5.56 4.64 18.15", "H -4.48 6.03 18.30", "H -4.76 3.80 20.39", "H -3.69 5.20 20.53", "H -5.69 6.73 20.44", "H -6.75 5.34 20.28", "H -5.98 4.49 22.53", "H -4.94 5.90 22.70", "H -6.94 7.41 22.55", "H -7.99 6.01 22.37", "H -6.23 6.60 24.84", "H -7.30 5.19 24.67", "H -7.99 6.83 24.75"]}, "run_times": ["rev-vdW-DF2 relaxation of a molecule in VASP, with the learned potential PET-MAD-S choosing the steps, 2 runs (40 atoms): 335 to 375 s each on 32 vCPUs (AMD EPYC).", "single points of a molecule in VASP, in rev-vdW-DF2, optB88-vdW, BEEF-vdW (40 atoms): 439 s on 32 vCPUs (AMD EPYC).", "single points of a molecule in VASP, in r²SCAN+rVV10 (40 atoms): 391 s on 32 vCPUs (AMD EPYC).", "search over packings with the learned potential PET-MAD-S and D3, 6 runs (78 to 168 atoms): 490 to 962 s each on 32 vCPUs (AMD EPYC, Intel Xeon).", "rev-vdW-DF2 relaxation in VASP, with the learned potential PET-MAD-S choosing the steps, 8 runs (64 to 168 atoms): 283 to 6,659 s each on 32 vCPUs (AMD EPYC, Intel Xeon).", "rev-vdW-DF2 relaxation in VASP, with the learned potential PET-MAD-S choosing the steps, 5 runs (24 to 48 atoms): 351 to 1,427 s each on 16 vCPUs (AMD EPYC).", "single points in VASP, in rev-vdW-DF2, optB88-vdW, BEEF-vdW, 2 runs (64 to 168 atoms): 357 to 1,318 s each on 32 vCPUs (AMD EPYC).", "single points in VASP, in r²SCAN+rVV10, 4 runs (24 to 168 atoms): 403 to 2,087 s each on 32 vCPUs (AMD EPYC).", "single points in VASP, in rev-vdW-DF2, with spin, 2 runs (64 to 168 atoms): 228 to 1,100 s each on 32 vCPUs (AMD EPYC).", "single points in VASP, in rev-vdW-DF2, optB88-vdW, BEEF-vdW, 2 runs (24 to 48 atoms): 655 to 1,416 s each on 16 vCPUs (AMD EPYC).", "search over packings with the learned potential PET-MAD-S and D3, 6 runs (34 to 64 atoms): 114 to 428 s each on 16 vCPUs (AMD EPYC, Intel Xeon)."]}